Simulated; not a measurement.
{"series": "Defects between the sites in α-Al2O3, at the charge +1", "what_changes": "the guest", "about": "These values are gathered from the members' own records, and the series may have further members that aren't given here. A pair of members is compared in the methods that have both. The methods disagree on it if two put it in opposite orders, each by more than any stated margin, and it's otherwise too close to tell if one is within that margin. Signs are counted likewise. A percentage is null where the mean size is within the margin. Agreement between methods doesn't show that they're right.", "quantities": [{"quantity": "the relaxation volume with the Fermi level tied to the conduction band's edge, in Å³", "methods_and_checks": ["Plane-wave PAW DFT, from supercells' stresses, with each method on its own lattice. Against measurements, and as a share of their mean size, HSE06 missed the volumes of 12 dopants in Si, Ge, GaAs and diamond by 20% on average, the pressure shifts of 16 levels in Si, Ge, GaAs and InP by 19%, and the traceless dipoles of 6 defects in Si and diamond by 26%, with every clear sign right. Most of those levels' shifts are largely the band's own. No other host was checked, and so no oxide or nitride."], "members": [{"member": "an interstitial Ag", "note": "The search met a lower arrangement of the same atoms, as another defect or with the host rebuilt, so this one is only metastable.", "HSE06": 26.7, "DD-r²SCAN": 26.1, "r²SCAN": 26.9}, {"member": "an interstitial Al", "HSE06": 29.7, "DD-r²SCAN": 29.0, "r²SCAN": 29.7}, {"member": "an interstitial Au", "HSE06": 32.3, "DD-r²SCAN": 31.5, "r²SCAN": 32.4}, {"member": "an interstitial Co", "HSE06": 18.4, "DD-r²SCAN": 17.9, "r²SCAN": 18.4}, {"member": "an interstitial Cu", "HSE06": 19.0, "DD-r²SCAN": 18.4, "r²SCAN": 18.9}, {"member": "an interstitial Fe", "HSE06": 19.9, "DD-r²SCAN": 19.3, "r²SCAN": 19.9}, {"member": "an interstitial H", "HSE06": 11.3, "DD-r²SCAN": 11.0, "r²SCAN": 11.2}, {"member": "an interstitial Ir", "HSE06": 28.3, "DD-r²SCAN": 27.7, "r²SCAN": 28.7}, {"member": "an interstitial Mo", "HSE06": 26.2, "DD-r²SCAN": 25.6, "r²SCAN": 26.6}, {"member": "an interstitial Ni", "HSE06": 18.7, "DD-r²SCAN": 18.1, "r²SCAN": 18.7}, {"member": "an interstitial O", "HSE06": 18.2, "DD-r²SCAN": 17.8, "r²SCAN": 18.0}, {"member": "an interstitial Pt", "HSE06": 29.4, "DD-r²SCAN": 28.8, "r²SCAN": 29.8}, {"member": "an interstitial Rh", "HSE06": 25.0, "DD-r²SCAN": 24.5, "r²SCAN": 25.2}, {"member": "an interstitial Ru", "HSE06": 24.3, "DD-r²SCAN": 23.9, "r²SCAN": 24.6}, {"member": "an interstitial Ta", "HSE06": 31.0, "DD-r²SCAN": 30.0, "r²SCAN": 31.2}, {"member": "an interstitial W", "HSE06": 28.1, "DD-r²SCAN": 27.3, "r²SCAN": 28.4}], "agreement": {"margin": 0.7, "all methods": {"on_each_member's_sign": {"agree": 16, "disagree": 0}, "on_each_pair's_order": {"agree": 110, "disagree": 0, "too_close_to_tell": 10}}, "DD-r²SCAN against HSE06": {"on_each_member's_sign": {"agree": 16, "disagree": 0}, "on_each_pair's_order": {"agree": 110, "disagree": 0, "too_close_to_tell": 10}, "mean_difference": -0.6, "mean_absolute_difference_as_percent_of_the_mean_size": 2.5, "mean_absolute_difference_in_changes_between_members_as_percent_of_their_mean_size": 2.8}, "r²SCAN against HSE06": {"on_each_member's_sign": {"agree": 16, "disagree": 0}, "on_each_pair's_order": {"agree": 111, "disagree": 0, "too_close_to_tell": 9}, "mean_difference": 0.131, "mean_absolute_difference_as_percent_of_the_mean_size": 0.8, "mean_absolute_difference_in_changes_between_members_as_percent_of_their_mean_size": 3.4}}}]}